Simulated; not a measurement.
{"formula": "RbSi2O4(OH)", "space_group": "Pna2_1", "property": "effective masses", "method": {"name": "r²SCAN without spin–orbit coupling or phonons, as the bare bands' conductivity masses, averaged over each edge's carriers at 300 K", "program": "The DFT code and BoltzTraP2 26.3.1", "known_error": "We have no test on bands as narrow as its holes', whose masses depend strongly on the functional, and whose real carriers often hop as small polarons, while in our tests the electrons' masses of 12 semiconductors were 8% off HSE06's."}, "notes": ["A carrier's mass is the harmonic mean over directions.", "The distance to the next band is the least at one k-point, among the states within 0.1 eV of the edge.", "The remaining notes are on the crystal's structure and ground state.", "The gap in r²SCAN is typically 20 to 30% too narrow, by our tests."], "structure": {"cell": {"a": 12.805, "b": 4.804, "c": 8.29}, "sites": [["Rb", "4a", 0.0365, 0.032, 0], ["H", "4a", 0.0139, 0.5175, 0.2518], ["Si", "4a", 0.1861, 0.5105, 0.6896], ["Si", "4a", 0.1922, 0.5064, 0.3154], ["O", "4a", 0.0773, 0.6371, 0.7413], ["O", "4a", 0.0831, 0.6412, 0.2593], ["O", "4a", 0.1901, 0.4021, 0.502], ["O", "4a", 0.2154, 0.2358, 0.798], ["O", "4a", 0.2174, 0.2333, 0.2062]], "relaxed_in": "r²SCAN", "starting_structure": "a guess, made by putting other elements into another crystal's structure, and relaxing or resizing it with learned potentials"}, "values": {"electron_mass_mₑ": 0.49, "electron_masses_by_direction_mₑ": {"along a": 0.49, "along b": 0.49, "along c": 0.5}, "electron_density_of_states_mass_mₑ": 0.49, "effective_density_of_conduction_states_at_300_K_per_cm3": 8.7e+18, "conduction_bottom_at": "Γ", "distance_to_the_next_conduction_band_eV": 0.88, "hole_mass_mₑ": 13, "hole_masses_by_direction_mₑ": {"along c": 9.0, "along a": 14, "along b": 20}, "hole_density_of_states_mass_mₑ": 13, "effective_density_of_valence_states_at_300_K_per_cm3": 1.1e+21, "valence_top_at": "Γ", "distance_to_the_next_valence_band_eV": 0.0}, "ground_state": {"method": "r²SCAN", "program": "dft", "energy_above_hull_meV_per_atom": 0, "magnetic_order": "none"}, "run_times": {"this_property": ["r²SCAN single point with band energies, 6 runs (36 atoms, 24 k-points): from 18 s (bands at 21 k-points) to 1.9 min (bands at 320 k-points) on 16 vCPUs, summing to 6.0 min.", "r²SCAN single point with band energies (36 atoms, 24 k-points, bands at 1 k-point): 14 s on 4 vCPUs (AMD EPYC).", "BoltzTraP2, band interpolation and Boltzmann transport (36 atoms, 10 bands, 341 irreducible k-points): 12 s on 4 vCPUs (AMD EPYC).", "Together these used 97 vCPU-minutes."]}}